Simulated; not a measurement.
{"series": "A free film of a compound in the phase polar orthorhombic (Pca2₁) with (001) faces, 6 layers of cations thick, at its crystal's own lattice, with 4 × (H2O taken up) on each face of the cell, with 1 × (H⁺ taken off on the polarisation's positive face and H⁺ added on its negative one) in the cell", "what_changes": "the compound", "about": "These values are gathered from the members' own records, and the series may have further members that aren't given here. A pair of members is compared in the methods that have both. The methods disagree on it if two put it in opposite orders, each by more than any stated margin, and it's otherwise too close to tell if one is within that margin. Signs are counted likewise. A percentage is null where the mean size is within the margin. Agreement between methods doesn't show that they're right.", "quantities": [{"quantity": "the mean surface energy of its two faces, against free H2O at 0 K, in J/m²", "methods_and_checks": ["Single points, in VASP unless another code is named, on r²SCAN+rVV10 structures that the learned potential PET-MAD searched, at 0 K with static nuclei. One-shot HSE06 is HSE06's energy and levels on r²SCAN+rVV10's orbitals, without self-consistency. It hasn't been checked against measurements. A search with twice the effort, from another seed, found a lower form, by over 0.02 J/m², in 3 of 34 films with an ending or moved ions that keep their phase. The largest gain was 0.09 J/m², or 8% of their mean surface energy. The records give the forms so found, but a film with no such start may have missed as much."], "members": [{"member": "HfO2", "note": "Some of its molecules are on no cation, and its levels depend on how those are turned, so they aren't compared.", "r²SCAN+rVV10": -1.077, "r²SCAN": -0.992, "PBEsol": -1.132, "LDA": -1.805, "one-shot HSE06": -0.721, "HSE06": -0.734}, {"member": "ZrO2", "note": "Some of its molecules are on no cation, and its levels depend on how those are turned, so they aren't compared.", "r²SCAN+rVV10": -1.06, "r²SCAN": -0.972, "PBEsol": -1.1, "LDA": -1.749, "one-shot HSE06": -0.708, "HSE06": -0.721}, {"member": "Hf0.5Zr0.5O2", "note": "Some of its molecules are on no cation, and its levels depend on how those are turned, so they aren't compared.", "r²SCAN+rVV10": -1.071, "r²SCAN": -0.985, "PBEsol": -1.117, "LDA": -1.777, "one-shot HSE06": -0.718, "HSE06": -0.731}], "agreement": {"margin": 0.02, "all methods": {"on_each_member's_sign": {"agree": 3, "disagree": 0}, "on_each_pair's_order": {"agree": 0, "disagree": 0, "too_close_to_tell": 3}}, "r²SCAN against r²SCAN+rVV10": {"on_each_member's_sign": {"agree": 3, "disagree": 0}, "on_each_pair's_order": {"agree": 0, "disagree": 0, "too_close_to_tell": 3}, "mean_difference": 0.0863, "mean_absolute_difference_as_percent_of_the_mean_size": 8.1, "mean_absolute_difference_in_changes_between_members_as_percent_of_their_mean_size": null}, "PBEsol against r²SCAN+rVV10": {"on_each_member's_sign": {"agree": 3, "disagree": 0}, "on_each_pair's_order": {"agree": 0, "disagree": 0, "too_close_to_tell": 3}, "mean_difference": -0.047, "mean_absolute_difference_as_percent_of_the_mean_size": 4.4, "mean_absolute_difference_in_changes_between_members_as_percent_of_their_mean_size": null}, "LDA against r²SCAN+rVV10": {"on_each_member's_sign": {"agree": 3, "disagree": 0}, "on_each_pair's_order": {"agree": 0, "disagree": 0, "too_close_to_tell": 3}, "mean_difference": -0.708, "mean_absolute_difference_as_percent_of_the_mean_size": 66.2, "mean_absolute_difference_in_changes_between_members_as_percent_of_their_mean_size": null}, "one-shot HSE06 against r²SCAN+rVV10": {"on_each_member's_sign": {"agree": 3, "disagree": 0}, "on_each_pair's_order": {"agree": 0, "disagree": 0, "too_close_to_tell": 3}, "mean_difference": 0.354, "mean_absolute_difference_as_percent_of_the_mean_size": 33.1, "mean_absolute_difference_in_changes_between_members_as_percent_of_their_mean_size": null}, "HSE06 against r²SCAN+rVV10": {"on_each_member's_sign": {"agree": 3, "disagree": 0}, "on_each_pair's_order": {"agree": 0, "disagree": 0, "too_close_to_tell": 3}, "mean_difference": 0.341, "mean_absolute_difference_as_percent_of_the_mean_size": 31.9, "mean_absolute_difference_in_changes_between_members_as_percent_of_their_mean_size": null}}}, {"quantity": "the film's energy over the compound's usual crystal, against free H2O at 0 K, in meV per cation", "methods_and_checks": ["Single points, in VASP unless another code is named, on r²SCAN+rVV10 structures that the learned potential PET-MAD searched, at 0 K with static nuclei. One-shot HSE06 is HSE06's energy and levels on r²SCAN+rVV10's orbitals, without self-consistency. It hasn't been checked against measurements. A search with twice the effort, from another seed, found a lower form, by over 0.02 J/m², in 3 of 34 films with an ending or moved ions that keep their phase. The largest gain was 0.09 J/m², or 8% of their mean surface energy. The records give the forms so found, but a film with no such start may have missed as much."], "members": [{"member": "HfO2", "note": "Some of its molecules are on no cation, and its levels depend on how those are turned, so they aren't compared.", "r²SCAN+rVV10": -248.8, "r²SCAN": -208.6, "PBEsol": -248.5, "LDA": -443.3, "one-shot HSE06": -124.5, "HSE06": -127.6}, {"member": "ZrO2", "note": "Some of its molecules are on no cation, and its levels depend on how those are turned, so they aren't compared.", "r²SCAN+rVV10": -259.5, "r²SCAN": -219.9, "PBEsol": -253.2, "LDA": -445.6, "one-shot HSE06": -134.2, "HSE06": -137.5}, {"member": "Hf0.5Zr0.5O2", "note": "Some of its molecules are on no cation, and its levels depend on how those are turned, so they aren't compared.", "r²SCAN+rVV10": -255.4, "r²SCAN": -215.6, "PBEsol": -251.6, "LDA": -444.9, "one-shot HSE06": -130.7, "HSE06": -133.9}], "agreement": {"margin": 3.0, "all methods": {"on_each_member's_sign": {"agree": 3, "disagree": 0}, "on_each_pair's_order": {"agree": 0, "disagree": 0, "too_close_to_tell": 3}}, "r²SCAN against r²SCAN+rVV10": {"on_each_member's_sign": {"agree": 3, "disagree": 0}, "on_each_pair's_order": {"agree": 3, "disagree": 0}, "mean_difference": 39.9, "mean_absolute_difference_as_percent_of_the_mean_size": 15.7, "mean_absolute_difference_in_changes_between_members_as_percent_of_their_mean_size": 5.6}, "PBEsol against r²SCAN+rVV10": {"on_each_member's_sign": {"agree": 3, "disagree": 0}, "on_each_pair's_order": {"agree": 2, "disagree": 0, "too_close_to_tell": 1}, "mean_difference": 3.47, "mean_absolute_difference_as_percent_of_the_mean_size": 1.4, "mean_absolute_difference_in_changes_between_members_as_percent_of_their_mean_size": 56.1}, "LDA against r²SCAN+rVV10": {"on_each_member's_sign": {"agree": 3, "disagree": 0}, "on_each_pair's_order": {"agree": 0, "disagree": 0, "too_close_to_tell": 3}, "mean_difference": -190.0, "mean_absolute_difference_as_percent_of_the_mean_size": 74.6, "mean_absolute_difference_in_changes_between_members_as_percent_of_their_mean_size": 78.5}, "one-shot HSE06 against r²SCAN+rVV10": {"on_each_member's_sign": {"agree": 3, "disagree": 0}, "on_each_pair's_order": {"agree": 3, "disagree": 0}, "mean_difference": 125.0, "mean_absolute_difference_as_percent_of_the_mean_size": 49.0, "mean_absolute_difference_in_changes_between_members_as_percent_of_their_mean_size": 9.3}, "HSE06 against r²SCAN+rVV10": {"on_each_member's_sign": {"agree": 3, "disagree": 0}, "on_each_pair's_order": {"agree": 3, "disagree": 0}, "mean_difference": 122.0, "mean_absolute_difference_as_percent_of_the_mean_size": 47.8, "mean_absolute_difference_in_changes_between_members_as_percent_of_their_mean_size": 7.5}}}, {"quantity": "the mean surface stress, in N/m", "methods_and_checks": ["Single points, in VASP unless another code is named, on r²SCAN+rVV10 structures that the learned potential PET-MAD searched, at 0 K with static nuclei. One-shot HSE06 is HSE06's energy and levels on r²SCAN+rVV10's orbitals, without self-consistency. It hasn't been checked against measurements. A search with twice the effort, from another seed, found a lower form, by over 0.02 J/m², in 3 of 34 films with an ending or moved ions that keep their phase. The largest gain was 0.09 J/m², or 8% of their mean surface energy. The records give the forms so found, but a film with no such start may have missed as much."], "members": [{"member": "HfO2", "note": "Some of its molecules are on no cation, and its levels depend on how those are turned, so they aren't compared.", "r²SCAN+rVV10": -0.53}, {"member": "ZrO2", "note": "Some of its molecules are on no cation, and its levels depend on how those are turned, so they aren't compared.", "r²SCAN+rVV10": -0.3}, {"member": "Hf0.5Zr0.5O2", "note": "Some of its molecules are on no cation, and its levels depend on how those are turned, so they aren't compared.", "r²SCAN+rVV10": -0.43}]}, {"quantity": "the polar shift in the film's middle, as a percentage of the crystal's", "methods_and_checks": ["Single points, in VASP unless another code is named, on r²SCAN+rVV10 structures that the learned potential PET-MAD searched, at 0 K with static nuclei. One-shot HSE06 is HSE06's energy and levels on r²SCAN+rVV10's orbitals, without self-consistency. It hasn't been checked against measurements. A search with twice the effort, from another seed, found a lower form, by over 0.02 J/m², in 3 of 34 films with an ending or moved ions that keep their phase. The largest gain was 0.09 J/m², or 8% of their mean surface energy. The records give the forms so found, but a film with no such start may have missed as much. With hydrogen on the faces, the levels depend on which of several nearly tied arrangements is lowest. In 33 of our first 94 watered films with several forms, those within 0.1 eV of each other differed by over 0.5 eV in the vacuum's step, and by up to 1.9 eV, or 30% of an ionisation energy."], "members": [{"member": "HfO2", "note": "Some of its molecules are on no cation, and its levels depend on how those are turned, so they aren't compared.", "r²SCAN+rVV10": 109.0}, {"member": "ZrO2", "note": "Some of its molecules are on no cation, and its levels depend on how those are turned, so they aren't compared.", "r²SCAN+rVV10": 109.0}, {"member": "Hf0.5Zr0.5O2", "note": "Some of its molecules are on no cation, and its levels depend on how those are turned, so they aren't compared.", "r²SCAN+rVV10": 109.0}]}]}